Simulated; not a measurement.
{"material": "P6₃/mmc MoTe₂(0001) on R-3 NaBiO₃(0001)", "family": "junctions of semiconductors and insulators", "design": {"substrate": "NaBiO3", "film": "MoTe2", "fit": 1}, "method": "One abrupt interface between two stoichiometric slabs in vacuum, at 0 K, with the film strained to the substrate. Indices are on the axes of each space group's standard setting. Each crystal was relaxed beforehand in r²SCAN+rVV10 in VASP. The learned potential PET-MAD ranked its faces and endings, and with D3 chose the arrangement, and but for magnetic metals and some other magnets set the film's thinning and inner displacements and each slab's far face, which DFT holds as they are. r²SCAN+rVV10 in our DFT code (PAW, 480 eV, dipole correction) relaxed up to 6 Å on each side of the interface, and the same atoms of each slab alone, for up to three pairs of endings. The values are those of the pair with the highest work of separation less the cost of its two cuts, which is the potential's less what the bare slabs gain in DFT. Band edges are those of the unstrained bulk crystals in HSE06, plus any spin–orbit shift from r²SCAN in VASP, lined up by the atoms' potentials in each slab's middle, and followed to the interface along any field there.", "check_against_measurements": {"summary": "The valence offsets were compared with published measurements on 103 pairs, whatever face was measured, and the conduction offsets on 40, many of them derived from measured gaps. They were 0.91 and 0.93 eV off (root mean square). Half of the valence offsets were within 0.38 eV, but 19 missed by over 1 eV, and the worst by 3.9 eV. Sorted afterwards, those with a face that is said to be made neutral by a partly filled plane, or with a warning of a field, did no better than predicting no change, and those with a gap of over 6 eV were about 1.2 eV off. The work and the dipole are unchecked. About a fifth of the library was added after this comparison: most of its magnets, ordered alloys and semimetals, every crystal of over 24 atoms, and those with Pr, Nd or a noble gas.", "properties": {"valence offset": {"bar": "missed, with a mean error in a change of 0.92 eV, against a bar of 0.35 and 1.76 for predicting no change", "least_change_taken_as_resolved": "0.95 eV"}, "conduction offset": {"bar": "missed, with a mean error in a change of 0.70 eV, against a bar of 0.35 and 1.42 for predicting no change", "least_change_taken_as_resolved": "0.95 eV"}}}, "known_limit": "Our DFT code often warns that a k-mesh, which is shifted off Γ, lacks the crystal's symmetry. For 107 bulk crystals with that warning, the HSE06 gaps were within 0.1 eV of VASP's. Its effect on the slabs is untested.", "warnings": ["Nothing tests how far the two crystals would react in time, or whether this interface could be grown. Other faces, endings or oxygen contents can give very different values."], "substrate": {"formula": "NaBiO3", "space_group": "R-3", "lattice_lengths_A": [5.579, 5.579, 15.631], "face": "(0001)", "cells_in_the_ending": 1, "outer_planes_before_relaxing": "Na, O₃ at 1.0 Å, Bi at 2.0 Å, Bi at 2.4 Å", "on_the_relaxed_bare_face": "each element's outermost atom lies at a depth of 0.0 Å for Na, 0.7 Å for O and 1.8 Å for Bi", "hse06_gap_eV": 2.64, "r2scan_rvv10_gap_without_spin_orbit_coupling_eV": 1.68, "spin_orbit_coupling_included": true, "bare_ionisation_energy_eV": 6.86, "bare_electron_affinity_eV": 4.23}, "film": {"formula": "MoTe2", "space_group": "P6_3/mmc", "lattice_lengths_A": [3.546, 3.546, 14.239], "face": "(0001)", "cells_in_the_ending": 1, "outer_planes_before_relaxing": "Te, Mo at 1.8 Å", "on_the_relaxed_bare_face": "each element's outermost atom lies at a depth of 0.0 Å for Te and 1.8 Å for Mo", "note": "The lattice lengths are the unstrained crystal's, and the bare levels the strained film's.", "hse06_gap_eV": 1.21, "r2scan_rvv10_gap_without_spin_orbit_coupling_eV": 0.9, "spin_orbit_coupling_included": true, "bare_ionisation_energy_eV": 5.23, "bare_electron_affinity_eV": 4.03}, "fit": "7 cells of MoTe₂(0001) on 3 of NaBiO₃(0001), with [1-540] along [10-10], in 80.9 Å² and 204 atoms; the film is strained by +3.0% and +3.0% in the plane and −1.8% along its normal", "values": {"valence_offset_eV": 2.11, "conduction_offset_eV": 0.68, "work_of_separation_J_per_m2": 0.27, "shortest_distance_across_A": 3.04, "interface_dipole_eV": 0.48, "alignment": "staggered (type II), with the lower conduction edge in NaBiO₃ and the higher valence edge in MoTe₂"}, "standard_errors": {}, "definitions": {"valence_offset_eV": "The film's valence edge less the substrate's.", "conduction_offset_eV": "The film's conduction edge less the substrate's.", "work_of_separation_J_per_m2": "The energy to part the interface into two relaxed slabs, with the film still strained.", "shortest_distance_across_A": "The shortest distance between an atom of the substrate and one of the film.", "interface_dipole_eV": "How far joining raises the film's levels against the substrate's, from where a common vacuum level puts them."}, "search": ["the learned potential PET-MAD, with D3's dispersion, relaxed 32 placings, and has a work of separation of 0.36 J/m² for this one", "NaBiO₃ ends, before relaxing and in one cell of its face, in Na, O₃ at 1.0 Å, Bi at 2.0 Å, Bi at 2.4 Å", "MoTe₂ ends, before relaxing and in one cell of its face, in Te, Mo at 1.8 Å"], "other_endings": [], "bonding": "shortest distance across 3.04 Å (Te–Na, the film's atom first); contacts within 1.17 times their covalent radii and 0.7 Å of both atoms' shortest: Te–Na 6.2 per nm² at 3.04–3.52 Å", "structure": {"cell_A": [[0.0, 9.663, 0.0], [-8.369, -4.832, 0.0], [0.0, 0.0, 60.48]], "symbols": "Na O O O Bi Bi O O O Na Na O O O Bi Bi O O O Na Na O O O Bi Bi O O O Na Na O O O Bi Bi O O O Na Na O O O Bi Bi O O O Na Na O O O Bi Bi O O O Na Na O O O Bi Bi O O O Na Na O O O Bi Bi O O O Na Na O O O Bi Bi O O O Na Na O O O Bi Bi O O O Na Na O O O Bi Bi O O O Na Na O O O Bi Bi O O O Na Te Mo Te Te Mo Te Te Mo Te Te Mo Te Te Mo Te Te Mo Te Te Mo Te Te Mo Te Te Mo Te Te Mo Te Te Mo Te Te Mo Te Te Mo Te Te Mo Te Te Mo Te Te Mo Te Te Mo Te Te Mo Te Te Mo Te Te Mo Te Te Mo Te Te Mo Te Te Mo Te Te Mo Te Te Mo Te Te Mo Te Te Mo Te Te Mo Te", "substrate_atoms": 120, "positions_from_the_learned_potential_A": [[-2.79, 4.83, 7.07], [-1.76, 2.98, 7.8], [-4.49, 1.81, 7.8], [-2.11, 0.04, 7.8], [-5.58, 3.22, 8.89], [-2.79, 1.61, 9.06], [-6.58, 1.85, 10.17], [-3.89, 3.04, 10.17], [-6.26, 4.78, 10.17], [-5.58, -0.0, 11.19], [-5.58, 3.22, 12.06], [-4.61, 1.36, 13.05], [-1.66, 0.16, 13.05], [-2.1, 3.31, 13.05], [-2.79, 1.61, 14.06], [-5.58, 0.0, 14.41], [-3.76, 0.25, 15.42], [-1.13, 1.45, 15.42], [-3.48, 3.13, 15.42], [-5.58, 3.22, 16.41], [-2.79, 1.61, 17.27], [-4.61, 4.58, 18.26], [-7.24, 3.38, 18.26], [-4.89, 1.7, 18.26], [-5.58, 0.0, 19.27], [-5.58, 3.22, 19.62], [-3.76, 3.47, 20.63], [-6.71, 4.67, 20.63], [-6.27, 1.52, 20.63], [-2.79, 1.61, 21.59], [-2.79, 4.84, 22.44], [-1.82, 3.04, 23.57], [-4.49, 1.77, 23.53], [-2.08, 0.06, 23.54], [-5.58, 3.23, 24.6], [-2.8, 1.61, 24.8], [-6.62, 1.91, 25.9], [-3.93, 2.98, 25.92], [-6.24, 4.8, 25.87], [-5.58, 0.02, 26.4], [-5.58, -0.0, 7.07], [-4.55, -1.85, 7.8], [-7.28, -3.02, 7.8], [-4.9, 4.87, 7.8], [-8.37, -1.61, 8.89], [-5.58, 6.44, 9.06], [-1.0, 1.85, 10.17], [-6.68, -1.8, 10.17], [-0.68, 4.78, 10.17], [-0.0, 9.66, 11.19], [-0.0, 3.22, 12.06], [-7.4, -3.47, 13.05], [-4.45, 5.0, 13.05], [-4.89, -1.52, 13.05], [-5.58, -3.22, 14.06], [-0.0, 0.0, 14.41], [-6.55, 5.08, 15.42], [-3.92, 6.28, 15.42], [-6.27, -1.7, 15.42], [-8.37, -1.61, 16.41], [-5.58, -3.22, 17.27], [-7.4, -0.25, 18.26], [-1.66, 3.38, 18.26], [-7.68, -3.13, 18.26], [-0.0, 0.0, 19.27], [0.0, 3.22, 19.62], [-6.55, -1.36, 20.63], [-1.13, 4.67, 20.63], [-0.69, 1.52, 20.63], [-5.58, -3.22, 21.58], [-5.59, 0.0, 22.46], [-4.59, -1.81, 23.53], [-7.29, -3.05, 23.53], [-4.84, 4.9, 23.54], [-0.0, 3.23, 24.63], [-5.58, -3.2, 24.79], [-1.05, 1.89, 25.92], [-6.69, -1.84, 25.92], [-0.6, 4.8, 25.93], [-0.01, 0.01, 26.37], [-0.0, 9.66, 7.07], [-7.34, 2.98, 7.8], [-1.7, 6.64, 7.8], [-7.69, 0.04, 7.8], [-2.79, 8.05, 8.89], [-8.37, 1.61, 9.06], [-3.79, 6.68, 10.17], [-1.1, 7.87, 10.17], [-3.47, -0.06, 10.17], [-2.79, 4.83, 11.19], [-2.79, 8.05, 12.06], [-1.82, 6.19, 13.05], [-7.24, 0.16, 13.05], [-7.68, 3.31, 13.05], [0.0, 6.44, 14.06], [-2.79, 4.83, 14.41], [-0.97, 5.08, 15.42], [-6.71, 1.45, 15.42], [-0.69, 7.96, 15.42], [-2.79, 8.05, 16.41], [-0.0, 6.44, 17.27], [-1.82, -0.25, 18.26], [-4.45, -1.45, 18.26], [-2.1, 6.53, 18.26], [-2.79, 4.83, 19.27], [-2.79, -1.61, 19.62], [-0.97, 8.31, 20.63], [-3.92, -0.16, 20.63], [-3.48, 6.35, 20.63], [-8.37, 1.61, 21.59], [-0.01, 0.01, 22.46], [-7.38, 3.0, 23.51], [-1.72, 6.58, 23.56], [-7.66, 0.06, 23.53], [-2.79, -1.6, 24.63], [-8.36, 1.62, 24.79], [-3.85, 6.74, 25.92], [-1.1, 7.82, 25.9], [-3.42, -0.04, 25.93], [-2.79, 4.83, 26.09], [-6.54, -3.11, 53.41], [-0.16, 2.41, 51.65], [-6.54, -3.11, 49.89], [-0.17, 2.4, 46.53], [-6.54, -3.12, 44.76], [-0.17, 2.4, 43.0], [-6.54, -3.12, 39.54], [-0.17, 2.4, 37.78], [-6.54, -3.12, 36.01], [-0.16, 2.39, 32.64], [-6.55, -3.14, 30.87], [-0.16, 2.4, 29.1], [-4.15, 3.79, 53.41], [-6.14, 4.48, 51.65], [-4.15, 3.79, 49.89], [-6.14, 4.47, 46.53], [-4.15, 3.78, 44.76], [-6.15, 4.47, 43.0], [-4.15, 3.78, 39.54], [-6.15, 4.47, 37.78], [-4.15, 3.78, 36.01], [-6.15, 4.46, 32.64], [-4.17, 3.76, 30.88], [-6.14, 4.45, 29.11], [-7.73, 3.1, 53.41], [-1.36, 8.62, 51.65], [-7.73, 3.1, 49.89], [-1.36, 8.61, 46.53], [-7.74, 3.09, 44.76], [-1.36, 8.62, 43.0], [-7.74, 3.09, 39.54], [-1.36, 8.62, 37.78], [-7.74, 3.09, 36.01], [-1.37, 8.61, 32.64], [-7.74, 3.09, 30.88], [-1.38, 8.61, 29.12], [-1.76, 1.03, 53.41], [-3.75, 1.72, 51.65], [-1.76, 1.03, 49.89], [-3.75, 1.71, 46.53], [-1.76, 1.02, 44.76], [-3.76, 1.71, 43.0], [-1.76, 1.02, 39.54], [-3.76, 1.71, 37.78], [-1.76, 1.02, 36.01], [-3.76, 1.7, 32.64], [-1.76, 1.02, 30.88], [-3.75, 1.7, 29.1], [-5.34, 0.34, 53.41], [-7.34, 1.03, 51.65], [-5.34, 0.34, 49.89], [-7.34, 1.02, 46.53], [-5.35, 0.33, 44.76], [-7.34, 1.02, 43.0], [-5.35, 0.33, 39.54], [-7.34, 1.02, 37.78], [-5.35, 0.33, 36.01], [-7.34, 1.01, 32.64], [-5.35, 0.32, 30.87], [-7.36, 1.01, 29.11], [-0.56, 4.48, 53.41], [-2.55, 5.17, 51.65], [-0.56, 4.48, 49.89], [-2.56, 5.16, 46.53], [-0.57, 4.47, 44.76], [-2.56, 5.16, 43.0], [-0.57, 4.47, 39.54], [-2.56, 5.16, 37.78], [-0.57, 4.47, 36.01], [-2.56, 5.15, 32.64], [-0.56, 4.46, 30.89], [-2.55, 5.15, 29.15], [-2.95, 7.24, 53.41], [-4.94, -1.73, 51.65], [-2.95, 7.24, 49.89], [-4.95, -1.74, 46.53], [-2.96, 7.23, 44.76], [-4.95, -1.74, 43.0], [-2.96, 7.23, 39.54], [-4.95, -1.74, 37.78], [-2.96, 7.24, 36.01], [-4.96, -1.75, 32.63], [-2.96, 7.24, 30.88], [-4.95, -1.77, 29.11]], "relaxed_positions_A": [[-2.79, 4.83, 7.07], [-1.76, 2.98, 7.8], [-4.49, 1.81, 7.8], [-2.11, 0.04, 7.8], [-5.58, 3.22, 8.89], [-2.79, 1.61, 9.06], [-6.58, 1.85, 10.17], [-3.89, 3.04, 10.17], [-6.26, 4.78, 10.17], [-5.58, -0.0, 11.19], [-5.58, 3.22, 12.06], [-4.61, 1.36, 13.05], [-1.66, 0.16, 13.05], [-2.1, 3.31, 13.05], [-2.79, 1.61, 14.06], [-5.58, 0.0, 14.41], [-3.76, 0.25, 15.42], [-1.13, 1.45, 15.42], [-3.48, 3.13, 15.42], [-5.58, 3.22, 16.41], [-2.79, 1.61, 17.27], [-4.61, 4.58, 18.26], [-7.24, 3.38, 18.26], [-4.89, 1.7, 18.26], [-5.58, 0.0, 19.27], [-5.58, 3.22, 19.62], [-3.76, 3.47, 20.63], [-6.71, 4.67, 20.63], [-6.27, 1.52, 20.63], [-2.79, 1.61, 21.61], [-2.78, 4.84, 22.47], [-1.8, 3.02, 23.53], [-4.48, 1.79, 23.49], [-2.09, 0.06, 23.5], [-5.58, 3.23, 24.57], [-2.79, 1.61, 24.78], [-6.59, 1.88, 25.86], [-3.91, 3.0, 25.87], [-6.25, 4.8, 25.84], [-5.58, 0.02, 26.55], [-5.58, -0.0, 7.07], [-4.55, -1.85, 7.8], [-7.28, -3.02, 7.8], [-4.9, 4.87, 7.8], [-8.37, -1.61, 8.89], [-5.58, 6.44, 9.06], [-1.0, 1.85, 10.17], [-6.68, -1.8, 10.17], [-0.68, 4.78, 10.17], [-0.0, 9.66, 11.19], [0.0, 3.22, 12.06], [-7.4, -3.47, 13.05], [-4.45, 5.0, 13.05], [-4.89, -1.52, 13.05], [-5.58, -3.22, 14.06], [0.0, 0.0, 14.41], [-6.55, 5.08, 15.42], [-3.92, 6.28, 15.42], [-6.27, -1.7, 15.42], [-8.37, -1.61, 16.41], [-5.58, -3.22, 17.27], [-7.4, -0.25, 18.26], [-1.66, 3.38, 18.26], [-7.68, -3.13, 18.26], [0.0, 0.0, 19.27], [0.0, 3.22, 19.62], [-6.55, -1.36, 20.63], [-1.13, 4.67, 20.63], [-0.69, 1.52, 20.63], [-5.58, -3.22, 21.61], [-5.58, 0.0, 22.48], [-4.57, -1.83, 23.5], [-7.28, -3.03, 23.5], [-4.86, 4.9, 23.5], [0.0, 3.23, 24.6], [-5.58, -3.2, 24.77], [-1.04, 1.87, 25.87], [-6.68, -1.81, 25.87], [-0.62, 4.8, 25.89], [0.01, 0.02, 26.52], [-0.0, 9.66, 7.07], [-7.34, 2.98, 7.8], [-1.7, 6.64, 7.8], [-7.69, 0.04, 7.8], [-2.79, 8.05, 8.89], [-8.37, 1.61, 9.06], [-3.79, 6.68, 10.17], [-1.1, 7.87, 10.17], [-3.47, -0.06, 10.17], [-2.79, 4.83, 11.19], [-2.79, 8.05, 12.06], [-1.82, 6.19, 13.05], [-7.24, 0.16, 13.05], [-7.68, 3.31, 13.05], [0.0, 6.44, 14.06], [-2.79, 4.83, 14.41], [-0.97, 5.08, 15.42], [-6.71, 1.45, 15.42], [-0.69, 7.96, 15.42], [-2.79, 8.05, 16.41], [0.0, 6.44, 17.27], [-1.82, -0.25, 18.26], [-4.45, -1.45, 18.26], [-2.1, 6.53, 18.26], [-2.79, 4.83, 19.27], [-2.79, -1.61, 19.62], [-0.97, 8.31, 20.63], [-3.92, -0.16, 20.63], [-3.48, 6.35, 20.63], [-8.37, 1.61, 21.61], [0.0, 0.01, 22.48], [-7.37, 2.99, 23.48], [-1.71, 6.6, 23.52], [-7.68, 0.06, 23.5], [-2.79, -1.6, 24.6], [-8.36, 1.62, 24.78], [-3.83, 6.72, 25.88], [-1.09, 7.85, 25.86], [-3.45, -0.04, 25.88], [-2.78, 4.83, 26.28], [-6.56, -3.13, 53.68], [-0.18, 2.39, 51.92], [-6.56, -3.13, 50.16], [-0.18, 2.38, 46.8], [-6.56, -3.14, 45.04], [-0.19, 2.38, 43.27], [-6.56, -3.14, 39.82], [-0.19, 2.38, 38.05], [-6.56, -3.14, 36.29], [-0.17, 2.38, 32.76], [-6.56, -3.14, 31.0], [-0.17, 2.39, 29.23], [-4.16, 3.77, 53.68], [-6.16, 4.46, 51.92], [-4.16, 3.77, 50.16], [-6.16, 4.45, 46.8], [-4.17, 3.76, 45.04], [-6.16, 4.46, 43.27], [-4.17, 3.76, 39.82], [-6.16, 4.46, 38.05], [-4.17, 3.77, 36.29], [-6.16, 4.45, 32.76], [-4.18, 3.75, 31.0], [-6.16, 4.44, 29.24], [-7.75, 3.08, 53.68], [-1.37, 8.6, 51.92], [-7.75, 3.08, 50.16], [-1.38, 8.6, 46.8], [-7.76, 3.07, 45.04], [-1.38, 8.6, 43.27], [-7.76, 3.07, 39.82], [-1.38, 8.6, 38.05], [-7.76, 3.07, 36.29], [-1.38, 8.6, 32.76], [-7.75, 3.07, 31.0], [-1.39, 8.6, 29.26], [-1.77, 1.01, 53.68], [-3.77, 1.7, 51.92], [-1.77, 1.01, 50.16], [-3.77, 1.69, 46.8], [-1.78, 1.0, 45.04], [-3.77, 1.69, 43.27], [-1.78, 1.0, 39.82], [-3.77, 1.69, 38.05], [-1.78, 1.0, 36.29], [-3.77, 1.69, 32.76], [-1.77, 1.02, 31.0], [-3.76, 1.7, 29.23], [-5.36, 0.32, 53.68], [-7.35, 1.01, 51.92], [-5.36, 0.32, 50.16], [-7.36, 1.0, 46.8], [-5.36, 0.31, 45.04], [-7.36, 1.0, 43.27], [-5.36, 0.31, 39.82], [-7.36, 1.0, 38.05], [-5.37, 0.31, 36.29], [-7.35, 1.0, 32.76], [-5.36, 0.31, 30.99], [-7.37, 1.0, 29.24], [-0.58, 4.46, 53.68], [-2.57, 5.15, 51.92], [-0.58, 4.46, 50.16], [-2.57, 5.14, 46.8], [-0.58, 4.45, 45.04], [-2.58, 5.15, 43.27], [-0.58, 4.45, 39.82], [-2.58, 5.15, 38.05], [-0.58, 4.46, 36.29], [-2.57, 5.14, 32.76], [-0.56, 4.44, 31.01], [-2.56, 5.14, 29.3], [-2.97, 7.22, 53.68], [-4.96, -1.75, 51.92], [-2.97, 7.22, 50.16], [-4.97, -1.76, 46.8], [-2.97, 7.22, 45.04], [-4.97, -1.76, 43.27], [-2.97, 7.22, 39.82], [-4.97, -1.76, 38.05], [-2.97, 7.22, 36.29], [-4.97, -1.76, 32.76], [-2.97, 7.23, 31.0], [-4.96, -1.78, 29.24]], "largest_force_eV_per_A": 0.027}, "run_times": ["structure search with the learned potential PET-MAD and D3 (204 atoms): 537 s on 16 vCPUs (AMD EPYC).", "r²SCAN+rVV10 potentials and edges of a bulk crystal in our DFT code, 2 runs (6 to 10 atoms): 4 to 9 s each on 16 vCPUs (AMD EPYC).", "HSE06 band edges of a bulk crystal in our DFT code, 2 runs (6 to 10 atoms): 9 to 31 s each on 16 vCPUs (AMD EPYC, Intel Xeon).", "r²SCAN+rVV10 relaxation of a slab in our DFT code, 3 runs (84 to 204 atoms): 68 to 2,798 s each on 16 vCPUs (Intel Xeon).", "r²SCAN+rVV10 single point of a slab in our DFT code (204 atoms): 476 s on 60 vCPUs (Intel Xeon).", "r²SCAN+rVV10 single point of a slab in our DFT code, 2 runs (84 to 120 atoms): 161 to 238 s each on 16 vCPUs (Intel Xeon)."]}